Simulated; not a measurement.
{"material": "C2/m TiO(001) on R-3c Al₆Ge₅(11-20)", "family": "metals on semiconductors and insulators", "design": {"substrate": "Al6Ge5", "film": "TiO", "fit": 1}, "method": "One abrupt interface between two stoichiometric slabs in vacuum, at 0 K, with the film strained to the substrate. Indices are on the axes of each space group's standard setting. Each crystal was relaxed beforehand in r²SCAN+rVV10 in VASP. The learned potential PET-MAD ranked its faces and endings, and with D3 chose the arrangement, and but for magnetic metals and some other magnets set the film's thinning and inner displacements and each slab's far face, which DFT holds as they are. r²SCAN+rVV10 in our DFT code (PAW, 480 eV, dipole correction) relaxed up to 6 Å on each side of the interface, and the same atoms of each slab alone, for up to three pairs of endings. The values are those of the pair with the highest work of separation less the cost of its two cuts, which is the potential's less what the bare slabs gain in DFT. Band edges are those of the unstrained bulk crystals in HSE06, plus any spin–orbit shift from r²SCAN in VASP, lined up by the atoms' potentials in each slab's middle, and followed to the interface along any field there.", "check_against_measurements": {"summary": "The barriers were compared with published measurements on 249 pairs, whatever face was measured and with a pair's two barriers related by its measured gap, and were 0.45 eV off for electrons and 0.53 for holes (root mean square), with the largest misses on wide gaps. Their differences between two substrates under one metal beat predicting none, though for electrons only narrowly without the gaps of over 5 eV, but those between two metals on one substrate didn't: they were 0.44 eV off against 0.38, though 70% of those measured at 0.2 eV or more had the right sign. The works were compared with those of 62 pairs, mostly from liquid drops on ceramics or glass and then raised by 28% (the median by which the solid metals' calculated surface energies exceed their liquids' measured surface tensions), and were 0.76 J/m² too high on average, most of all on nitrides, SiC and diamond, and their differences were worse than predicting none (1.04 against 0.54 J/m²). The dipole is unchecked. Where two metals' barriers were calculated to differ by 0.65 eV or more, the measured difference was typically a third of that, so a ranking of metals is the calculation's, and may not hold in real contacts. The 25 electron barriers that were calculated at 0.6 eV or less, with 1.5 eV or more for holes, were 0.5 eV too low on average. About a fifth of the library was added after this comparison: most of its magnets, ordered alloys and semimetals, every crystal of over 24 atoms, and those with Pr, Nd or a noble gas. Eleven electron barriers with those metals, seven of them Cr's, were then 0.77 eV off, or 0.43 without Cr on BN, which was 2.2 eV too low. Three more were stopped unfinished.", "properties": {"electron barrier": {"bar": "missed, with an error in a change of substrate of 0.63 eV, against a bar of 0.40 and 1.31 for predicting no change", "least_change_taken_as_resolved": "0.65 eV"}, "hole barrier": {"bar": "missed, with an error in a change of substrate of 0.80 eV, against a bar of 0.40 and 1.71 for predicting no change", "least_change_taken_as_resolved": "0.8 eV"}}, "failed": {"a barrier's change between two metals on one substrate": "an error of 0.44 eV, against a bar of 0.40 and 0.38 for predicting no change", "work of separation": "an error in a change of 1.04 J/m², against a bar of 0.45 and 0.54 for predicting no change"}}, "known_limit": "Against measurements of liquid metals on crystals with a gap, this method's works of separation did worse than predicting no change. They are those of ideal, clean faces, and can be many times the measured ones, above all on diamond, SiC and nitrides.", "warnings": ["Nothing tests how far the two crystals would react in time, or whether this interface could be grown. Other faces, endings or oxygen contents can give very different values."], "caution": "Some of these results are doubtful; see the notes after them.", "substrate": {"formula": "Al6Ge5", "space_group": "R-3c", "lattice_lengths_A": [11.421, 11.421, 11.629], "face": "(11-20)", "cells_in_the_ending": 1, "outer_planes_before_relaxing": "Ge₂, Al₂ at 0.5 Å, Al₂Ge₃ at 1.9 Å, Al₂ at 2.3 Å (the cut goes through a plane of Ge₄, and leaves it partly filled, with Ge₂)", "on_the_relaxed_bare_face": "each element's outermost atom lies at a depth of 0.0 Å for Ge and 1.4 Å for Al", "hse06_gap_eV": 0.81, "r2scan_rvv10_gap_without_spin_orbit_coupling_eV": 0.7, "spin_orbit_coupling_included": true, "bare_ionisation_energy_eV": 4.89, "bare_electron_affinity_eV": 4.09}, "film": {"formula": "TiO", "space_group": "C2/m", "lattice_lengths_A": [9.291, 4.128, 5.825], "face": "(001)", "cells_in_the_ending": 1, "outer_planes_before_relaxing": "TiO, TiO at 0.9 Å, Ti at 1.8 Å, TiO at 2.7 Å", "on_the_relaxed_bare_face": "each element's outermost atom lies at a depth of 0.0 Å for O and 0.2 Å for Ti", "note": "The lattice lengths are the unstrained crystal's, and the bare levels the strained film's.", "bare_work_function_eV": 2.86}, "fit": "4 cells of TiO(001) on 1 of Al₆Ge₅(11-20), with [1-30] along [1-10-1], in 76.7 Å² and 208 atoms; the film is strained by +2.8% and −2.7% in the plane and −0.2% along its normal", "values": {"electron_barrier_eV": 0.34, "hole_barrier_eV": 0.47, "work_of_separation_J_per_m2": 2.21, "shortest_distance_across_A": 1.83, "interface_dipole_eV": -1.57}, "standard_errors": {}, "definitions": {"electron_barrier_eV": "The substrate's conduction edge less the Fermi level.", "hole_barrier_eV": "The Fermi level less the substrate's valence edge.", "work_of_separation_J_per_m2": "The energy to part the interface into two relaxed slabs, with the film still strained.", "shortest_distance_across_A": "The shortest distance between an atom of the substrate and one of the film.", "interface_dipole_eV": "How far joining raises the film's levels against the substrate's, from where a common vacuum level puts them."}, "search": ["the learned potential PET-MAD, with D3's dispersion, relaxed 32 placings of 4 pairs of endings, and has a work of separation of 2.21 J/m² for this one", "Al₆Ge₅ ends, before relaxing and in one cell of its face, in Ge₂, Al₂ at 0.5 Å, Al₂Ge₃ at 1.9 Å, Al₂ at 2.3 Å (the cut goes through a plane of Ge₄, and leaves it partly filled, with Ge₂)", "TiO ends, before relaxing and in one cell of its face, in TiO, TiO at 0.9 Å, Ti at 1.8 Å, TiO at 2.7 Å"], "other_endings": ["in the same DFT with Al₆Ge₅ ending in Al₂Ge₂, Al₂Ge at 0.5 Å, Al₂ at 1.8 Å, Ge₄ at 2.3 Å, which ranks 0.17 J/m² behind: electron barrier 0.34 eV, hole barrier 0.46 eV, dipole −1.31 eV and work of separation 2.02 J/m², with a bare ionisation energy of 4.63 eV for Al₆Ge₅ and O–Al nearest across (its joined cell's furthest atom, of Al, moved 1.77 Å; less sure, for a field in a slab, states deep in a bare slab's gap, a rearranged joined cell and a rearranged bare slab)", "in the same DFT with Al₆Ge₅ ending in Al₂Ge₂, Al₂Ge at 0.5 Å, Al₂ at 1.8 Å, Ge₄ at 2.3 Å and TiO ending in O, TiO at 1.0 Å, TiO at 1.9 Å, Ti at 2.8 Å, which ranks 0.73 J/m² behind: electron barrier 0.37 eV, hole barrier 0.44 eV, dipole −0.19 eV and work of separation 1.42 J/m², with a bare ionisation energy of 4.63 eV for Al₆Ge₅, a bare work function of 4.00 eV for TiO and O–Al nearest across (its joined cell's furthest atom, of Al, moved 1.64 Å; less sure, for a field in a slab, states deep in a bare slab's gap, a rearranged joined cell and a rearranged bare slab)"], "bonding": "shortest distance across 1.83 Å (O–Al, the film's atom first); contacts within 1.17 times their covalent radii and 0.7 Å of both atoms' shortest: O–Al 2.6 per nm² at 1.83–1.94 Å, Ti–Ge 13.0 per nm² at 2.53–3.24 Å, Ti–Al 3.9 per nm² at 2.89–3.01 Å", "structure": {"cell_A": [[7.649, 0.0, 0.0], [-1.756, 10.025, 0.0], [0.0, 0.0, 53.76]], "symbols": "Ge Ge Al Al Ge Al Al Ge Ge Al Al Al Al Ge Ge Al Al Ge Al Al Ge Ge Ge Ge Al Al Ge Al Al Ge Ge Al Al Al Al Ge Ge Al Al Ge Al Al Ge Ge Ge Ge Al Al Ge Al Al Ge Ge Al Al Al Al Ge Ge Al Al Ge Al Al Ge Ge Ge Ge Al Al Ge Al Al Ge Ge Al Al Al Al Ge Ge Al Al Ge Al Al Ge Ge O O Ti Ti O Ti O Ti Ti O O O Ti Ti O Ti O Ti Ti O O O Ti Ti O Ti O Ti Ti O O O Ti Ti O Ti O Ti Ti O O O Ti Ti O Ti O Ti Ti O O O Ti Ti O Ti O Ti Ti O O O Ti Ti O Ti O Ti Ti O O O Ti Ti O Ti O Ti Ti O O O Ti Ti O Ti O Ti Ti O O O Ti Ti O Ti O Ti Ti O O O Ti Ti O Ti O Ti Ti O O O Ti Ti O Ti O Ti Ti O", "substrate_atoms": 88, "positions_from_the_learned_potential_A": [[5.24, 8.7, 7.05], [4.1, 6.7, 7.83], [5.54, 4.71, 8.26], [3.69, 9.86, 8.66], [5.39, 2.38, 9.14], [2.06, 6.77, 9.22], [-0.99, 8.16, 9.06], [-0.14, 5.66, 9.39], [1.33, 9.3, 9.3], [3.35, 3.73, 10.05], [0.09, 1.12, 9.72], [3.72, 1.16, 10.87], [6.86, 3.67, 10.85], [5.25, 9.16, 11.17], [3.6, 5.9, 11.21], [2.8, 8.41, 11.28], [6.02, 6.65, 11.28], [1.5, 2.51, 11.38], [1.24, 0.28, 12.65], [1.7, 4.74, 12.67], [5.93, 3.58, 13.17], [-0.03, 6.45, 13.17], [4.67, 1.44, 13.17], [1.22, 8.59, 13.17], [4.64, 9.74, 13.66], [4.2, 5.3, 13.66], [4.42, 7.52, 14.88], [2.97, 1.73, 14.97], [-0.03, 3.29, 14.97], [0.63, 0.75, 15.17], [2.31, 4.26, 15.17], [2.18, 8.73, 15.46], [-0.99, 6.31, 15.46], [2.83, 6.31, 16.59], [6.01, 8.73, 16.59], [6.14, 4.26, 16.88], [4.46, 0.75, 16.88], [3.8, 3.29, 17.08], [6.8, 1.73, 17.08], [0.6, 7.52, 17.17], [0.37, 5.3, 18.39], [0.82, 9.74, 18.39], [5.05, 8.59, 18.88], [0.84, 1.44, 18.88], [3.79, 6.45, 18.88], [2.1, 3.58, 18.88], [5.52, 4.73, 19.38], [5.08, 0.29, 19.38], [5.3, 2.51, 20.59], [2.09, 6.74, 20.68], [-0.9, 8.3, 20.68], [-0.25, 5.76, 20.88], [1.44, 9.27, 20.88], [3.06, 3.72, 21.17], [-0.11, 1.29, 21.17], [3.71, 1.29, 22.3], [6.88, 3.72, 22.3], [5.26, 9.27, 22.59], [3.58, 5.76, 22.59], [2.92, 8.3, 22.79], [5.92, 6.74, 22.79], [1.47, 2.51, 22.88], [1.25, 0.29, 24.1], [1.69, 4.73, 24.1], [5.93, 3.58, 24.59], [-0.03, 6.45, 24.59], [4.67, 1.44, 24.59], [1.22, 8.59, 24.59], [4.61, 9.72, 25.07], [4.22, 5.33, 25.14], [4.4, 7.57, 26.44], [2.98, 1.57, 26.32], [0.03, 3.24, 26.26], [0.66, 0.68, 26.53], [2.33, 4.24, 26.61], [1.97, 8.66, 27.01], [-0.99, 6.35, 26.88], [3.0, 6.32, 28.15], [5.93, 8.87, 28.2], [6.61, 4.31, 28.41], [4.52, 0.67, 28.35], [3.22, 2.82, 28.57], [6.79, 1.69, 28.31], [0.4, 7.36, 28.87], [1.29, 4.79, 29.33], [1.97, 8.92, 30.02], [1.17, 2.1, 29.7], [4.47, 4.67, 29.55], [6.42, 1.35, 46.71], [1.49, 1.15, 45.86], [5.61, 10.02, 45.98], [0.8, 9.64, 45.12], [-0.99, 8.52, 44.99], [0.93, 1.98, 44.08], [1.95, 0.48, 43.21], [-1.58, 9.38, 43.15], [6.36, 1.49, 42.27], [0.36, 2.8, 42.24], [7.38, 0.01, 41.33], [0.7, 9.78, 40.41], [-1.03, 8.55, 40.35], [6.93, 0.74, 39.52], [0.89, 2.06, 39.44], [1.9, 0.56, 38.56], [6.31, 1.57, 37.68], [-0.6, 7.9, 37.59], [7.34, 0.09, 36.76], [1.36, 1.36, 36.7], [-1.06, 8.61, 35.78], [6.84, 0.81, 34.87], [0.84, 2.13, 34.84], [-1.5, 9.27, 33.94], [1.88, 0.6, 33.98], [6.29, 1.58, 33.01], [7.32, 0.1, 32.06], [1.33, 1.37, 32.1], [-1.12, 8.68, 30.99], [0.7, 9.81, 31.19], [5.54, 6.37, 46.71], [0.61, 6.16, 45.86], [6.49, 5.01, 45.98], [1.68, 4.62, 45.12], [-0.11, 3.5, 44.99], [0.05, 6.99, 44.08], [1.07, 5.5, 43.21], [-0.7, 4.36, 43.15], [5.48, 6.51, 42.27], [-0.52, 7.82, 42.24], [6.5, 5.02, 41.33], [1.58, 4.77, 40.41], [-0.15, 3.53, 40.35], [6.05, 5.75, 39.52], [0.01, 7.07, 39.44], [1.03, 5.57, 38.56], [5.43, 6.58, 37.68], [0.28, 2.89, 37.59], [6.46, 5.1, 36.76], [0.48, 6.37, 36.7], [-0.18, 3.6, 35.78], [5.95, 5.82, 34.87], [-0.05, 7.13, 34.84], [-0.64, 4.26, 33.94], [0.98, 5.64, 33.9], [5.41, 6.63, 32.99], [6.43, 5.14, 32.11], [0.38, 6.51, 32.05], [-0.46, 3.59, 31.07], [1.44, 4.99, 31.18], [2.16, 3.86, 46.71], [4.88, 3.65, 45.86], [3.1, 2.5, 45.98], [5.94, 2.12, 45.12], [4.15, 1.0, 44.99], [4.31, 4.49, 44.08], [5.33, 2.99, 43.21], [3.56, 1.86, 43.15], [2.09, 4.0, 42.27], [3.75, 5.31, 42.24], [3.12, 2.51, 41.33], [5.84, 2.26, 40.41], [4.11, 1.03, 40.35], [2.66, 3.24, 39.52], [4.28, 4.56, 39.44], [5.29, 3.07, 38.56], [2.04, 4.08, 37.68], [4.54, 0.38, 37.59], [3.08, 2.59, 36.76], [4.74, 3.86, 36.7], [4.09, 1.09, 35.79], [2.56, 3.32, 34.87], [4.22, 4.62, 34.84], [3.64, 1.75, 33.96], [5.25, 3.1, 33.93], [1.98, 4.15, 32.99], [3.01, 2.67, 32.16], [4.65, 4.0, 32.11], [3.99, 1.34, 31.05], [5.67, 2.36, 31.23], [1.28, 8.87, 46.71], [4.0, 8.67, 45.86], [2.23, 7.51, 45.98], [5.06, 7.13, 45.12], [3.27, 6.01, 44.99], [3.43, 9.5, 44.08], [4.45, 8.0, 43.21], [2.68, 6.87, 43.15], [1.22, 9.01, 42.27], [4.62, 0.3, 42.24], [2.24, 7.53, 41.33], [4.96, 7.27, 40.41], [3.24, 6.04, 40.35], [1.79, 8.25, 39.52], [3.4, 9.58, 39.44], [4.41, 8.08, 38.56], [1.16, 9.09, 37.68], [3.66, 5.4, 37.59], [2.2, 7.6, 36.76], [3.87, 8.88, 36.7], [3.2, 6.1, 35.78], [1.7, 8.32, 34.88], [3.36, 9.64, 34.84], [2.78, 6.75, 33.94], [4.39, 8.12, 33.92], [1.14, 9.15, 33.06], [2.13, 7.64, 32.2], [3.85, 8.96, 32.06], [3.2, 6.39, 31.02], [4.91, 7.46, 31.18]], "relaxed_positions_A": [[5.24, 8.7, 7.05], [4.1, 6.7, 7.83], [5.54, 4.71, 8.26], [3.69, 9.86, 8.66], [5.39, 2.38, 9.14], [2.06, 6.77, 9.22], [-0.99, 8.16, 9.06], [-0.14, 5.66, 9.39], [1.33, 9.3, 9.3], [3.35, 3.73, 10.05], [0.09, 1.12, 9.72], [3.72, 1.16, 10.87], [6.86, 3.67, 10.85], [5.25, 9.16, 11.17], [3.6, 5.9, 11.21], [2.8, 8.41, 11.28], [6.02, 6.65, 11.28], [1.5, 2.51, 11.38], [1.24, 0.28, 12.65], [1.7, 4.74, 12.67], [5.93, 3.58, 13.17], [-0.03, 6.45, 13.17], [4.67, 1.44, 13.17], [1.22, 8.59, 13.17], [4.64, 9.74, 13.66], [4.2, 5.3, 13.66], [4.42, 7.52, 14.88], [2.97, 1.73, 14.97], [-0.03, 3.29, 14.97], [0.63, 0.75, 15.17], [2.31, 4.26, 15.17], [2.18, 8.73, 15.46], [-0.99, 6.31, 15.46], [2.83, 6.31, 16.59], [6.01, 8.73, 16.59], [6.14, 4.26, 16.88], [4.46, 0.75, 16.88], [3.8, 3.29, 17.08], [6.8, 1.73, 17.08], [0.6, 7.52, 17.17], [0.37, 5.3, 18.39], [0.82, 9.74, 18.39], [5.05, 8.59, 18.88], [0.84, 1.44, 18.88], [3.79, 6.45, 18.88], [2.1, 3.58, 18.88], [5.52, 4.73, 19.38], [5.08, 0.29, 19.38], [5.3, 2.51, 20.59], [2.09, 6.74, 20.68], [-0.9, 8.3, 20.68], [-0.25, 5.76, 20.88], [1.44, 9.27, 20.88], [3.06, 3.72, 21.17], [-0.11, 1.29, 21.17], [3.71, 1.29, 22.3], [6.88, 3.72, 22.3], [5.26, 9.27, 22.59], [3.58, 5.76, 22.59], [2.92, 8.3, 22.79], [5.92, 6.74, 22.79], [1.47, 2.51, 22.88], [1.25, 0.29, 24.1], [1.69, 4.73, 24.1], [5.93, 3.58, 24.59], [-0.03, 6.45, 24.59], [4.67, 1.44, 24.59], [1.22, 8.59, 24.59], [4.62, 9.72, 25.09], [4.21, 5.32, 25.15], [4.38, 7.57, 26.43], [3.0, 1.62, 26.34], [0.01, 3.15, 26.28], [0.7, 0.62, 26.54], [2.3, 4.24, 26.59], [1.85, 8.7, 27.06], [-0.97, 6.32, 26.9], [2.98, 6.35, 28.15], [5.91, 8.8, 28.22], [6.61, 4.24, 28.4], [4.51, 0.7, 28.37], [3.3, 2.9, 28.58], [6.87, 1.55, 28.39], [0.38, 7.34, 28.91], [1.29, 4.82, 29.39], [1.9, 8.96, 30.04], [1.25, 2.21, 29.69], [4.53, 4.78, 29.54], [6.45, 1.32, 46.73], [1.52, 1.11, 45.88], [5.64, 9.98, 45.99], [0.83, 9.6, 45.14], [-0.96, 8.48, 45.01], [0.95, 1.94, 44.1], [1.98, 0.45, 43.22], [-1.55, 9.34, 43.17], [6.38, 1.46, 42.28], [0.39, 2.77, 42.26], [7.41, -0.03, 41.35], [0.73, 9.74, 40.43], [-1.0, 8.51, 40.37], [6.95, 0.7, 39.53], [0.92, 2.02, 39.45], [1.93, 0.52, 38.58], [6.33, 1.53, 37.69], [-0.57, 7.87, 37.61], [7.37, 0.05, 36.78], [1.39, 1.32, 36.72], [-1.03, 8.58, 35.81], [6.87, 0.76, 34.88], [0.86, 2.11, 34.86], [-1.45, 9.2, 33.97], [1.87, 0.62, 33.93], [6.29, 1.61, 33.04], [7.32, 0.09, 32.14], [1.24, 1.49, 32.11], [-1.15, 8.67, 31.04], [0.6, 9.85, 31.17], [5.57, 6.33, 46.73], [0.64, 6.12, 45.88], [6.52, 4.97, 45.99], [1.71, 4.59, 45.14], [-0.08, 3.47, 45.01], [0.08, 6.95, 44.1], [1.1, 5.46, 43.22], [-0.67, 4.33, 43.17], [5.51, 6.47, 42.28], [-0.49, 7.78, 42.26], [6.53, 4.98, 41.35], [1.61, 4.73, 40.43], [-0.12, 3.5, 40.37], [6.08, 5.71, 39.53], [0.04, 7.03, 39.45], [1.05, 5.54, 38.58], [5.46, 6.55, 37.69], [0.3, 2.85, 37.61], [6.49, 5.06, 36.78], [0.51, 6.33, 36.72], [-0.15, 3.58, 35.8], [5.99, 5.77, 34.88], [-0.03, 7.11, 34.85], [-0.58, 4.2, 33.94], [0.97, 5.67, 33.87], [5.4, 6.62, 33.05], [6.43, 5.14, 32.16], [0.33, 6.58, 32.06], [-0.52, 3.62, 31.06], [1.43, 5.07, 31.2], [2.18, 3.82, 46.73], [4.9, 3.62, 45.88], [3.13, 2.46, 45.99], [5.97, 2.08, 45.14], [4.18, 0.96, 45.01], [4.34, 4.45, 44.1], [5.36, 2.95, 43.22], [3.59, 1.82, 43.17], [2.12, 3.96, 42.28], [3.77, 5.27, 42.26], [3.15, 2.48, 41.35], [5.87, 2.22, 40.43], [4.14, 0.99, 40.37], [2.69, 3.21, 39.53], [4.31, 4.53, 39.45], [5.32, 3.03, 38.58], [2.07, 4.04, 37.69], [4.57, 0.35, 37.61], [3.11, 2.55, 36.78], [4.77, 3.83, 36.72], [4.12, 1.07, 35.81], [2.6, 3.28, 34.88], [4.23, 4.6, 34.86], [3.68, 1.7, 33.98], [5.25, 3.12, 33.91], [1.98, 4.16, 32.99], [3.02, 2.67, 32.23], [4.61, 4.07, 32.12], [3.95, 1.36, 31.07], [5.62, 2.38, 31.25], [1.31, 8.84, 46.73], [4.03, 8.63, 45.88], [2.25, 7.48, 45.99], [5.09, 7.09, 45.14], [3.3, 5.97, 45.01], [3.46, 9.46, 44.1], [4.48, 7.97, 43.22], [2.71, 6.83, 43.17], [1.24, 8.97, 42.28], [4.65, 0.26, 42.26], [2.27, 7.49, 41.35], [4.99, 7.24, 40.43], [3.27, 6.0, 40.37], [1.81, 8.22, 39.53], [3.43, 9.54, 39.45], [4.44, 8.04, 38.58], [1.19, 9.05, 37.69], [3.69, 5.36, 37.61], [2.23, 7.57, 36.78], [3.9, 8.84, 36.72], [3.22, 6.07, 35.81], [1.74, 8.28, 34.89], [3.37, 9.63, 34.86], [2.83, 6.7, 33.96], [4.37, 8.15, 33.9], [1.16, 9.18, 33.07], [2.12, 7.64, 32.25], [3.79, 9.01, 32.05], [3.23, 6.45, 31.05], [4.9, 7.52, 31.21]], "largest_force_eV_per_A": 0.052}, "notes_on_the_results": {"warnings": ["The slab of Al₆Ge₅ carries a field, by which its levels are put 0.14 eV lower at the interface than in its middle. The values are less sure for that.", "Alone, the slab of Al₆Ge₅ has states deep in its gap, as a face that isn't fully reconstructed does. Its bare levels, the dipole and the work may therefore be far from a real surface's, and so may the line-up where the crystals hardly bond.", "The joined cell has rearranged, moving an atom of Ge in Al₆Ge₅ by 2.8 Å, and another search could end elsewhere.", "Alone, the slab of Al₆Ge₅ has rearranged, moving an atom of Al by 1.8 Å. Its bare levels are that slab's, and the work is measured against it."]}, "run_times": ["structure search with the learned potential PET-MAD and D3 (208 atoms): 491 s on 16 vCPUs (AMD EPYC).", "r²SCAN+rVV10 potentials and edges of a bulk crystal in our DFT code (22 atoms): 7 s on 16 vCPUs (AMD EPYC).", "HSE06 band edges of a bulk crystal in our DFT code (22 atoms): 8 s on 60 vCPUs (AMD EPYC).", "r²SCAN+rVV10 relaxation of a slab in our DFT code, 7 runs (88 to 208 atoms): 99 to 509 s each on 16 vCPUs (AMD EPYC, Intel Xeon).", "r²SCAN+rVV10 single point of a slab in our DFT code, 3 runs (208 atoms): 176 to 227 s each on 60 vCPUs (Intel Xeon).", "r²SCAN+rVV10 single point of a slab in our DFT code, 4 runs (88 to 120 atoms): 138 to 542 s each on 16 vCPUs (Intel Xeon)."]}